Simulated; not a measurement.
{"formula": "TlAu(IO3)4", "space_group": "C2", "property": "orbital make-up of the electronic states", "method": {"name": "r²SCAN, with Löwdin's projections of the states", "program": "our DFT code", "known_error": "In our tests on 61 crystals, our DFT code and VASP agreed within 0.05 eV on a centre and 1 point on a share nine times in ten, but another choice of orbitals often changes a share by 10 to 60% of itself, and typically moves a centre by 0.1 eV, or by 0.3 for an early metal's d and 0.7 for a metal's p."}, "notes": ["Our DFT code projects the states on free atoms' orbitals, made orthogonal by Löwdin's method, and our own script averages over energy, so counts and shares are approximate.", "A shell's centre is the mean energy of the middle 80% of its filled states, over all its element's atoms, and its marks are the means around their 10% and 90% points. Its count includes its share of the bonds, so a formally empty shell has one too.", "What a shell has below the lowest energy that is counted, as in the 2s bands of N, O and F, is left out, so its count can be short.", "Energies are from the valence-band top, and states are counted down to −12 eV, or −17 for Tl 6s. A shell may have gaps between its marks, so its centre is a mean and needn't be a level. Weight in a distant band can pull a mark far out, and the centre too.", "The shares of the highest filled and the lowest empty state are means over any states that are degenerate with them. Those within 0.3 eV can differ, since a flatter band nearby can outweigh that state.", "The rest of the states lies in shells that aren't named, such as most elements' outer s, or in no orbital, as between the atoms. Most metals' empty p shells aren't projected on, so their neighbours' counts and shares take in part of that weight.", "These states are calculated without spin–orbit coupling, which would split Au 5d, I 5p and Tl 6p.", "The remaining notes are on the crystal's structure and ground state.", "In our tests on compounds of Rh, Ir, Pd, Pt or Au with oxygen or a halogen, the gap in r²SCAN was typically 30 to 50% narrower than HSE06's, which may itself be too wide."], "structure": {"cell": {"a": 13.696, "b": 5.499, "c": 8.434, "beta": 109.26}, "sites": [["Tl", "2a", 0, -0.0046, 0], ["Au", "2b", 0, 0.1844, 0.5], ["I", "4c", 0.1525, 0.4906, 0.3427], ["I", "4c", 0.1794, 0.4434, 0.8323], ["O", "4c", 0.0271, 0.5733, 0.2014], ["O", "4c", 0.1028, 0.1651, 0.7291], ["O", "4c", 0.1159, 0.1808, 0.406], ["O", "4c", 0.153, 0.6536, 0.5283], ["O", "4c", 0.201, 0.8526, 0.1956], ["O", "4c", 0.2007, 0.3199, 0.0394]], "relaxed_in": "r²SCAN", "starting_structure": "a guess, made by putting other elements into another crystal's structure, and relaxing or resizing it with learned potentials"}, "values": {"filled_shells": {"Tl 6s": {"electrons_per_atom": 2.0, "centre_eV": -1.96, "lower_mark_eV": -4.6, "upper_mark_eV": -0.2}, "Tl 6p": {"electrons_per_atom": 0.5, "centre_eV": -2.96, "lower_mark_eV": -5.9, "upper_mark_eV": -1.0}, "Au 5d": {"electrons_per_atom": 8.8, "centre_eV": -3.76, "lower_mark_eV": -6.6, "upper_mark_eV": -1.2}, "I 5p": {"electrons_per_atom": 2.3, "centre_eV": -5.22, "lower_mark_eV": -7.9, "upper_mark_eV": -2.3}, "O 2p": {"electrons_per_atom": 4.9, "centre_eV": -2.63, "lower_mark_eV": -6.2, "upper_mark_eV": -0.8}}, "shares_within_0.3_eV_of_the_valence_band_top_percent": {"O 2p": 57, "Tl 6s": 32, "Au 5d": 6, "I 5p": 1, "Tl 6p": 1, "the rest": 2}, "shares_within_0.3_eV_of_the_conduction_band_bottom_percent": {"O 2p": 46, "Au 5d": 35, "I 5p": 9, "the rest": 9}, "shares_of_the_highest_filled_state_percent": {"O 2p": 58, "Tl 6s": 28, "Au 5d": 11, "Tl 6p": 1, "the rest": 2}, "shares_of_the_lowest_empty_state_percent": {"O 2p": 44, "Au 5d": 35, "I 5p": 11, "Tl 6p": 1, "the rest": 10}}, "ground_state": {"method": "r²SCAN", "program": "our DFT code", "energy_above_hull_meV_per_atom": 0, "magnetic_order": "none"}, "run_times": {"this_property": ["Our DFT code, r²SCAN single point with density of states (18 atoms, 100 k-points, 847-point k-mesh for the density of states): 2.0 min on 16 vCPUs (Intel Xeon)."]}}